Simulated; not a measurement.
{"material": "Fm-3m Co₂MnSi(110) on Fm-3m CrN(100)", "family": "metals on semiconductors and insulators", "design": {"substrate": "CrN", "film": "Co2MnSi", "fit": 1}, "method": "One abrupt interface between two stoichiometric slabs in vacuum, at 0 K, with the film strained to the substrate. Indices are on the axes of each space group's standard setting. Each crystal was relaxed beforehand in r²SCAN+rVV10 in VASP. The learned potential PET-MAD ranked its faces and endings, and with D3 chose the arrangement, and but for magnetic metals and some other magnets set the film's thinning and inner displacements and each slab's far face, which DFT holds as they are. r²SCAN+rVV10 in our DFT code (PAW, 480 eV, dipole correction) relaxed up to 6 Å on each side of the interface, and the same atoms of each slab alone, for up to three pairs of endings. The values are those of the pair with the highest work of separation less the cost of its two cuts, which is the potential's less what the bare slabs gain in DFT. Band edges are those of the unstrained bulk crystals in HSE06, plus any spin–orbit shift from r²SCAN in VASP, lined up by the atoms' potentials in each slab's middle, and followed to the interface along any field there.", "check_against_measurements": {"summary": "The barriers were compared with published measurements on 249 pairs, whatever face was measured and with a pair's two barriers related by its measured gap, and were 0.45 eV off for electrons and 0.53 for holes (root mean square), with the largest misses on wide gaps. Their differences between two substrates under one metal beat predicting none, though for electrons only narrowly without the gaps of over 5 eV, but those between two metals on one substrate didn't: they were 0.44 eV off against 0.38, though 70% of those measured at 0.2 eV or more had the right sign. The works were compared with those of 62 pairs, mostly from liquid drops on ceramics or glass and then raised by 28% (the median by which the solid metals' calculated surface energies exceed their liquids' measured surface tensions), and were 0.76 J/m² too high on average, most of all on nitrides, SiC and diamond, and their differences were worse than predicting none (1.04 against 0.54 J/m²). The dipole is unchecked. Where two metals' barriers were calculated to differ by 0.65 eV or more, the measured difference was typically a third of that, so a ranking of metals is the calculation's, and may not hold in real contacts. The 25 electron barriers that were calculated at 0.6 eV or less, with 1.5 eV or more for holes, were 0.5 eV too low on average. About a fifth of the library was added after this comparison: most of its magnets, ordered alloys and semimetals, every crystal of over 24 atoms, and those with Pr, Nd or a noble gas. Eleven electron barriers with those metals, seven of them Cr's, were then 0.77 eV off, or 0.43 without Cr on BN, which was 2.2 eV too low. Three more were stopped unfinished.", "properties": {"electron barrier": {"bar": "missed, with an error in a change of substrate of 0.63 eV, against a bar of 0.40 and 1.31 for predicting no change", "least_change_taken_as_resolved": "0.65 eV"}, "hole barrier": {"bar": "missed, with an error in a change of substrate of 0.80 eV, against a bar of 0.40 and 1.71 for predicting no change", "least_change_taken_as_resolved": "0.8 eV"}}, "failed": {"a barrier's change between two metals on one substrate": "an error of 0.44 eV, against a bar of 0.40 and 0.38 for predicting no change", "work of separation": "an error in a change of 1.04 J/m², against a bar of 0.45 and 0.54 for predicting no change"}}, "known_limit": "Against measurements of liquid metals on crystals with a gap, this method's works of separation did worse than predicting no change. They are those of ideal, clean faces, and can be many times the measured ones, above all on diamond, SiC and nitrides. Our DFT code often warns that a k-mesh, which is shifted off Γ, lacks the crystal's symmetry. For 107 bulk crystals with that warning, the HSE06 gaps were within 0.1 eV of VASP's. Its effect on the slabs is untested.", "warnings": ["Real CrN has another antiferromagnetic order than this one.", "HSE06 can miss a magnet's gap by over 1 eV. It makes those of iron(III)'s and chromium(III)'s oxides too wide, and those of manganese(II)'s compounds too narrow.", "Only one relative direction of the two magnets' spins was tried.", "Nothing tests how far the two crystals would react in time, or whether this interface could be grown. Other faces, endings or oxygen contents can give very different values."], "caution": "Some of these results are doubtful; see the notes after them.", "substrate": {"formula": "CrN", "space_group": "Fm-3m", "lattice_lengths_A": [4.15, 4.15, 4.15], "face": "(100)", "cells_in_the_ending": 1, "outer_planes_before_relaxing": "Cr₂N₂, Cr₂N₂ at 2.1 Å", "on_the_relaxed_bare_face": "each element's outermost atom lies at a depth of 0.0 Å for N and 0.1 Å for Cr", "space_group_note": "The group is that without the spins. The cell was relaxed in a magnetic order of lower symmetry.", "hse06_gap_eV": 1.62, "r2scan_rvv10_gap_without_spin_orbit_coupling_eV": 0.29, "spin_orbit_coupling_included": false, "bare_ionisation_energy_eV": 4.91, "bare_electron_affinity_eV": 3.29}, "film": {"formula": "Co2MnSi", "space_group": "Fm-3m", "lattice_lengths_A": [5.573, 5.573, 5.573], "face": "(110)", "cells_in_the_ending": 1, "outer_planes_before_relaxing": "Co₂MnSi, Co₂MnSi at 2.0 Å", "on_the_relaxed_bare_face": "each element's outermost atom lies at a depth of 0.0 Å for Mn, 0.1 Å for Co and 0.2 Å for Si", "note": "The lattice lengths are the unstrained crystal's, and the bare levels the strained film's.", "bare_work_function_eV": 4.78}, "fit": "3 cells of Co₂MnSi(110) on 4 of CrN(100), with [001] along [01-1], in 68.8 Å² and 248 atoms; the film is strained by +3.5% and +1.0% in the plane and −2.5% along its normal", "values": {"electron_barrier_eV": 0.53, "hole_barrier_eV": 1.09, "work_of_separation_J_per_m2": 2.26, "shortest_distance_across_A": 2.01, "interface_dipole_eV": 0.96}, "standard_errors": {}, "definitions": {"electron_barrier_eV": "The substrate's conduction edge less the Fermi level.", "hole_barrier_eV": "The Fermi level less the substrate's valence edge.", "work_of_separation_J_per_m2": "The energy to part the interface into two relaxed slabs, with the film still strained.", "shortest_distance_across_A": "The shortest distance between an atom of the substrate and one of the film.", "interface_dipole_eV": "How far joining raises the film's levels against the substrate's, from where a common vacuum level puts them."}, "search": ["the learned potential PET-MAD, with D3's dispersion, relaxed 32 placings, and has a work of separation of 1.41 J/m² for this one", "CrN ends, before relaxing and in one cell of its face, in Cr₂N₂, Cr₂N₂ at 2.1 Å", "Co₂MnSi ends, before relaxing and in one cell of its face, in Co₂MnSi, Co₂MnSi at 2.0 Å", "the potential has no spin, and was given Al in place of Cr and Ni in place of Co", "in the search, magnetic CrN kept its bulk's structure throughout", "in the search, ferromagnetic Co₂MnSi kept its bulk's structure throughout"], "other_endings": [], "bonding": "shortest distance across 2.01 Å (Co–N, the film's atom first); contacts within 1.17 times their covalent radii and 0.7 Å of both atoms' shortest: Co–N 5.8 per nm² at 2.01–2.17 Å, Mn–N 2.9 per nm² at 2.18–2.27 Å, Mn–Cr 7.3 per nm² at 2.39–2.96 Å, Si–Cr 4.4 per nm² at 2.52–2.68 Å, Co–Cr 10.2 per nm² at 2.55–2.83 Å", "magnetism": ["bulk CrN is antiferromagnetic, with 2.8 µB on Cr, which came lowest from 3 collinear starts in VASP's r²SCAN before it was relaxed, by 23 meV for each magnetic atom; longer and non-collinear orders weren't tried, and the real crystal's may differ", "in our DFT code's spheres, which differ from VASP's, its magnetic atoms nearest the interface have 2.2 to 2.4 µB on Cr, against 2.3 µB on Cr at the bare face; inside the slab they have 2.3 to 2.4 µB on Cr", "CrN's cells are counted as magnetic ones, and its slab's moments needn't cancel", "with spins started as in the bulk, the joined cell has 98.2 µB, and its parts 98.0"], "moments_of_the_structures_atoms_bohr_magnetons": [2.42, -0.0, -2.42, 0.0, 2.35, 0.04, -2.35, -0.04, 2.37, -0.0, -2.37, 0.0, 2.36, -0.0, -2.36, 0.0, 2.36, 0.0, -2.36, -0.0, 2.36, 0.0, -2.36, -0.0, 2.37, 0.0, -2.36, -0.0, 2.35, 0.0, -2.36, -0.0, 2.34, -0.01, -2.35, 0.0, 2.35, -0.01, -2.3, -0.0, 2.28, 0.05, -2.23, 0.02, 2.42, -0.0, -2.42, 0.0, 2.35, 0.04, -2.35, -0.04, 2.37, -0.0, -2.37, 0.0, 2.36, -0.0, -2.36, 0.0, 2.36, 0.0, -2.36, -0.0, 2.36, 0.0, -2.36, -0.0, 2.37, 0.0, -2.37, -0.0, 2.32, -0.0, -2.35, -0.0, 2.33, -0.01, -2.35, -0.0, 2.34, -0.01, -2.24, -0.01, 2.34, 0.05, -2.3, -0.02, 2.42, -0.0, -2.42, 0.0, 2.35, 0.04, -2.35, -0.04, 2.37, -0.0, -2.37, 0.0, 2.36, -0.0, -2.36, 0.0, 2.36, 0.0, -2.36, -0.0, 2.37, 0.0, -2.36, -0.0, 2.37, 0.0, -2.37, -0.0, 2.36, -0.0, -2.36, 0.0, 2.34, -0.01, -2.35, 0.0, 2.35, -0.0, -2.34, -0.01, 2.24, 0.02, -2.25, 0.03, 2.42, -0.0, -2.42, 0.0, 2.35, 0.04, -2.35, -0.04, 2.37, -0.0, -2.37, 0.0, 2.36, -0.0, -2.36, 0.0, 2.36, 0.0, -2.36, -0.0, 2.37, 0.0, -2.36, -0.0, 2.37, -0.0, -2.37, -0.0, 2.36, -0.0, -2.36, 0.0, 2.33, -0.01, -2.35, 0.0, 2.35, -0.01, -2.31, -0.0, 2.36, 0.04, -2.33, 0.01, 1.37, 1.38, 3.5, -0.09, 1.11, 1.1, 3.05, -0.07, 1.1, 1.07, 3.09, -0.06, 1.12, 1.12, 3.12, -0.06, 1.11, 1.14, 3.05, -0.05, 1.14, 1.5, 3.36, -0.06, 1.37, 1.38, 3.51, -0.09, 1.11, 1.11, 3.05, -0.07, 1.11, 1.07, 3.1, -0.07, 1.12, 1.12, 3.11, -0.06, 1.13, 1.16, 3.18, -0.06, 1.16, 1.49, 3.41, -0.05, 1.37, 1.39, 3.51, -0.08, 1.11, 1.11, 3.06, -0.07, 1.13, 1.09, 3.1, -0.07, 1.11, 1.11, 3.09, -0.06, 1.18, 1.19, 3.15, -0.06, 1.22, 1.48, 3.3, -0.05], "structure": {"cell_A": [[0.0, 5.765, 0.0], [-11.941, 0.0, 0.0], [0.0, 0.0, 46.08]], "symbols": "Cr N Cr N Cr N Cr N Cr N Cr N Cr N Cr N Cr N Cr N Cr N Cr N Cr N Cr N Cr N Cr N Cr N Cr N Cr N Cr N Cr N Cr N Cr N Cr N Cr N Cr N Cr N Cr N Cr N Cr N Cr N Cr N Cr N Cr N Cr N Cr N Cr N Cr N Cr N Cr N Cr N Cr N Cr N Cr N Cr N Cr N Cr N Cr N Cr N Cr N Cr N Cr N Cr N Cr N Cr N Cr N Cr N Cr N Cr N Cr N Cr N Cr N Cr N Cr N Cr N Cr N Cr N Cr N Cr N Cr N Cr N Cr N Cr N Cr N Cr N Cr N Cr N Cr N Cr N Cr N Cr N Cr N Cr N Cr N Cr N Cr N Cr N Cr N Co Co Mn Si Co Co Mn Si Co Co Mn Si Co Co Mn Si Co Co Mn Si Co Co Mn Si Co Co Mn Si Co Co Mn Si Co Co Mn Si Co Co Mn Si Co Co Mn Si Co Co Mn Si Co Co Mn Si Co Co Mn Si Co Co Mn Si Co Co Mn Si Co Co Mn Si Co Co Mn Si", "substrate_atoms": 176, "positions_from_the_learned_potential_A": [[-5.97, 1.84, 6.71], [-7.46, 3.28, 6.71], [-5.97, 4.72, 6.71], [-7.46, 0.4, 6.71], [-7.46, 3.38, 8.78], [-5.97, 4.83, 8.78], [-7.46, 0.5, 8.78], [-5.97, 1.94, 8.78], [-5.97, 4.93, 10.86], [-7.46, 0.61, 10.86], [-5.97, 2.05, 10.86], [-7.46, 3.49, 10.86], [-7.46, 0.71, 12.93], [-5.97, 2.15, 12.93], [-7.46, 3.59, 12.93], [-5.97, 5.03, 12.93], [-5.97, 2.26, 15.0], [-7.46, 3.7, 15.0], [-5.97, 5.14, 15.0], [-7.46, 0.82, 15.0], [-7.46, 3.8, 17.07], [-5.97, 5.24, 17.07], [-7.46, 0.92, 17.07], [-5.97, 2.36, 17.07], [-5.97, 5.35, 19.15], [-7.46, 1.02, 19.15], [-5.97, 2.47, 19.15], [-7.46, 3.91, 19.15], [-7.46, 1.13, 21.22], [-5.97, 2.57, 21.22], [-7.46, 4.01, 21.22], [-5.97, 5.45, 21.22], [-5.97, 2.67, 23.29], [-7.46, 4.12, 23.29], [-5.97, 5.56, 23.29], [-7.46, 1.23, 23.29], [-7.46, 4.22, 25.36], [-5.97, 5.66, 25.36], [-7.46, 1.34, 25.36], [-5.97, 2.78, 25.36], [-8.96, -0.0, 27.43], [-7.46, 1.44, 27.43], [-8.96, 2.88, 27.43], [-7.46, 4.32, 27.43], [-2.99, 1.84, 6.71], [-4.48, 3.28, 6.71], [-2.99, 4.72, 6.71], [-4.48, 0.4, 6.71], [-4.48, 3.38, 8.78], [-2.99, 4.83, 8.78], [-4.48, 0.5, 8.78], [-2.99, 1.94, 8.78], [-2.99, 4.93, 10.86], [-4.48, 0.61, 10.86], [-2.99, 2.05, 10.86], [-4.48, 3.49, 10.86], [-4.48, 0.71, 12.93], [-2.99, 2.15, 12.93], [-4.48, 3.59, 12.93], [-2.99, 5.03, 12.93], [-2.99, 2.26, 15.0], [-4.48, 3.7, 15.0], [-2.99, 5.14, 15.0], [-4.48, 0.82, 15.0], [-4.48, 3.8, 17.07], [-2.99, 5.24, 17.07], [-4.48, 0.92, 17.07], [-2.99, 2.36, 17.07], [-2.99, 5.35, 19.15], [-4.48, 1.02, 19.15], [-2.99, 2.47, 19.15], [-4.48, 3.91, 19.15], [-4.48, 1.13, 21.22], [-2.99, 2.57, 21.22], [-4.48, 4.01, 21.22], [-2.99, 5.45, 21.22], [-2.99, 2.67, 23.29], [-4.48, 4.12, 23.29], [-2.99, 5.56, 23.29], [-4.48, 1.23, 23.29], [-4.48, 4.22, 25.36], [-2.99, 5.66, 25.36], [-4.48, 1.34, 25.36], [-2.99, 2.78, 25.36], [-5.97, -0.0, 27.43], [-4.48, 1.44, 27.43], [-5.97, 2.88, 27.43], [-4.48, 4.32, 27.43], [-0.0, 1.84, 6.71], [-1.49, 3.28, 6.71], [-0.0, 4.72, 6.71], [-1.49, 0.4, 6.71], [-1.49, 3.38, 8.78], [-0.0, 4.83, 8.78], [-1.49, 0.5, 8.78], [-0.0, 1.94, 8.78], [-0.0, 4.93, 10.86], [-1.49, 0.61, 10.86], [-0.0, 2.05, 10.86], [-1.49, 3.49, 10.86], [-1.49, 0.71, 12.93], [-0.0, 2.15, 12.93], [-1.49, 3.59, 12.93], [-0.0, 5.03, 12.93], [-0.0, 2.26, 15.0], [-1.49, 3.7, 15.0], [-0.0, 5.14, 15.0], [-1.49, 0.82, 15.0], [-1.49, 3.8, 17.07], [-0.0, 5.24, 17.07], [-1.49, 0.92, 17.07], [-0.0, 2.36, 17.07], [-0.0, 5.35, 19.15], [-1.49, 1.02, 19.15], [-0.0, 2.47, 19.15], [-1.49, 3.91, 19.15], [-1.49, 1.13, 21.22], [-0.0, 2.57, 21.22], [-1.49, 4.01, 21.22], [-0.0, 5.45, 21.22], [-0.0, 2.67, 23.29], [-1.49, 4.12, 23.29], [-0.0, 5.56, 23.29], [-1.49, 1.23, 23.29], [-1.49, 4.22, 25.36], [0.0, 5.66, 25.36], [-1.49, 1.34, 25.36], [-0.0, 2.78, 25.36], [-2.99, -0.0, 27.43], [-1.49, 1.44, 27.43], [-2.99, 2.88, 27.43], [-1.49, 4.32, 27.43], [-8.96, 1.84, 6.71], [-10.45, 3.28, 6.71], [-8.96, 4.72, 6.71], [-10.45, 0.4, 6.71], [-10.45, 3.38, 8.78], [-8.96, 4.83, 8.78], [-10.45, 0.5, 8.78], [-8.96, 1.94, 8.78], [-8.96, 4.93, 10.86], [-10.45, 0.61, 10.86], [-8.96, 2.05, 10.86], [-10.45, 3.49, 10.86], [-10.45, 0.71, 12.93], [-8.96, 2.15, 12.93], [-10.45, 3.59, 12.93], [-8.96, 5.03, 12.93], [-8.96, 2.26, 15.0], [-10.45, 3.7, 15.0], [-8.96, 5.14, 15.0], [-10.45, 0.82, 15.0], [-10.45, 3.8, 17.07], [-8.96, 5.24, 17.07], [-10.45, 0.92, 17.07], [-8.96, 2.36, 17.07], [-8.96, 5.35, 19.15], [-10.45, 1.02, 19.15], [-8.96, 2.47, 19.15], [-10.45, 3.91, 19.15], [-10.45, 1.13, 21.22], [-8.96, 2.57, 21.22], [-10.45, 4.01, 21.22], [-8.96, 5.45, 21.22], [-8.96, 2.67, 23.29], [-10.45, 4.12, 23.29], [-8.96, 5.56, 23.29], [-10.45, 1.23, 23.29], [-10.45, 4.22, 25.36], [-8.96, 5.66, 25.36], [-10.45, 1.34, 25.36], [-8.96, 2.78, 25.36], [0.0, 0.0, 27.43], [-10.45, 1.44, 27.43], [-11.94, 2.88, 27.43], [-10.45, 4.32, 27.43], [-4.03, 2.85, 39.37], [-4.03, 5.73, 39.37], [-6.02, 1.41, 39.37], [-6.02, 4.29, 39.37], [-6.02, 5.73, 37.45], [-6.02, 2.85, 37.45], [-4.03, 4.29, 37.45], [-4.03, 1.41, 37.45], [-4.03, 2.85, 35.52], [-4.03, 5.73, 35.52], [-6.02, 1.41, 35.52], [-6.02, 4.29, 35.52], [-6.02, 5.73, 33.6], [-6.02, 2.85, 33.6], [-4.03, 4.29, 33.6], [-4.03, 1.41, 33.6], [-4.03, 2.85, 31.68], [-4.03, 5.73, 31.68], [-6.02, 1.41, 31.68], [-6.02, 4.29, 31.68], [-6.02, 5.73, 29.76], [-6.02, 2.85, 29.76], [-4.03, 4.29, 29.76], [-4.03, 1.41, 29.76], [-8.01, 2.85, 39.37], [-8.01, 5.73, 39.37], [-10.0, 1.41, 39.37], [-10.0, 4.29, 39.37], [-10.0, 5.73, 37.45], [-10.0, 2.85, 37.45], [-8.01, 4.29, 37.45], [-8.01, 1.41, 37.45], [-8.01, 2.85, 35.52], [-8.01, 5.73, 35.52], [-10.0, 1.41, 35.52], [-10.0, 4.29, 35.52], [-10.0, 5.73, 33.6], [-10.0, 2.85, 33.6], [-8.01, 4.29, 33.6], [-8.01, 1.41, 33.6], [-8.01, 2.85, 31.68], [-8.01, 5.73, 31.68], [-10.0, 1.41, 31.68], [-10.0, 4.29, 31.68], [-10.0, 5.73, 29.76], [-10.0, 2.85, 29.76], [-8.01, 4.29, 29.76], [-8.01, 1.41, 29.76], [-0.05, 2.85, 39.37], [-0.05, 5.73, 39.37], [-2.04, 1.41, 39.37], [-2.04, 4.29, 39.37], [-2.04, 5.73, 37.45], [-2.04, 2.85, 37.45], [-0.05, 4.29, 37.45], [-0.05, 1.41, 37.45], [-0.05, 2.85, 35.52], [-0.05, 5.73, 35.52], [-2.04, 1.41, 35.52], [-2.04, 4.29, 35.52], [-2.04, 5.73, 33.6], [-2.04, 2.85, 33.6], [-0.05, 4.29, 33.6], [-0.05, 1.41, 33.6], [-0.05, 2.85, 31.68], [-0.05, 5.73, 31.68], [-2.04, 1.41, 31.68], [-2.04, 4.29, 31.68], [-2.04, 5.73, 29.76], [-2.04, 2.85, 29.76], [-0.05, 4.29, 29.76], [-0.05, 1.41, 29.76]], "relaxed_positions_A": [[-5.97, 1.84, 6.71], [-7.46, 3.28, 6.71], [-5.97, 4.72, 6.71], [-7.46, 0.4, 6.71], [-7.46, 3.38, 8.78], [-5.97, 4.83, 8.78], [-7.46, 0.5, 8.78], [-5.97, 1.94, 8.78], [-5.97, 4.93, 10.86], [-7.46, 0.61, 10.86], [-5.97, 2.05, 10.86], [-7.46, 3.49, 10.86], [-7.46, 0.71, 12.93], [-5.97, 2.15, 12.93], [-7.46, 3.59, 12.93], [-5.97, 5.03, 12.93], [-5.97, 2.26, 15.0], [-7.46, 3.7, 15.0], [-5.97, 5.14, 15.0], [-7.46, 0.82, 15.0], [-7.46, 3.8, 17.07], [-5.97, 5.24, 17.07], [-7.46, 0.92, 17.07], [-5.97, 2.36, 17.07], [-5.97, 5.35, 19.15], [-7.46, 1.02, 19.15], [-5.97, 2.47, 19.15], [-7.46, 3.91, 19.15], [-7.46, 1.13, 21.22], [-5.97, 2.57, 21.22], [-7.46, 4.01, 21.22], [-5.97, 5.45, 21.22], [-5.97, 2.68, 23.27], [-7.46, 4.12, 23.28], [-5.97, 5.56, 23.28], [-7.46, 1.24, 23.27], [-7.46, 4.23, 25.36], [-5.97, 5.66, 25.36], [-7.45, 1.34, 25.35], [-5.97, 2.79, 25.34], [-8.92, 0.03, 27.43], [-7.45, 1.48, 27.38], [-9.0, 2.89, 27.34], [-7.46, 4.32, 27.47], [-2.99, 1.84, 6.71], [-4.48, 3.28, 6.71], [-2.99, 4.72, 6.71], [-4.48, 0.4, 6.71], [-4.48, 3.38, 8.78], [-2.99, 4.83, 8.78], [-4.48, 0.5, 8.78], [-2.99, 1.94, 8.78], [-2.99, 4.93, 10.86], [-4.48, 0.61, 10.86], [-2.99, 2.05, 10.86], [-4.48, 3.49, 10.86], [-4.48, 0.71, 12.93], [-2.99, 2.15, 12.93], [-4.48, 3.59, 12.93], [-2.99, 5.03, 12.93], [-2.99, 2.26, 15.0], [-4.48, 3.7, 15.0], [-2.99, 5.14, 15.0], [-4.48, 0.82, 15.0], [-4.48, 3.8, 17.07], [-2.99, 5.24, 17.07], [-4.48, 0.92, 17.07], [-2.99, 2.36, 17.07], [-2.99, 5.35, 19.15], [-4.48, 1.02, 19.15], [-2.99, 2.47, 19.15], [-4.48, 3.91, 19.15], [-4.48, 1.13, 21.22], [-2.99, 2.57, 21.22], [-4.48, 4.01, 21.22], [-2.99, 5.45, 21.22], [-2.99, 2.68, 23.28], [-4.48, 4.12, 23.27], [-2.98, 5.57, 23.28], [-4.48, 1.24, 23.24], [-4.47, 4.22, 25.34], [-2.98, 5.67, 25.35], [-4.48, 1.34, 25.33], [-2.97, 2.79, 25.32], [-5.93, 0.06, 27.42], [-4.47, 1.48, 27.3], [-5.97, 2.93, 27.39], [-4.46, 4.31, 27.41], [0.0, 1.84, 6.71], [-1.49, 3.28, 6.71], [0.0, 4.72, 6.71], [-1.49, 0.4, 6.71], [-1.49, 3.38, 8.78], [0.0, 4.83, 8.78], [-1.49, 0.5, 8.78], [0.0, 1.94, 8.78], [0.0, 4.93, 10.86], [-1.49, 0.61, 10.86], [0.0, 2.05, 10.86], [-1.49, 3.49, 10.86], [-1.49, 0.71, 12.93], [0.0, 2.15, 12.93], [-1.49, 3.59, 12.93], [0.0, 5.03, 12.93], [0.0, 2.26, 15.0], [-1.49, 3.7, 15.0], [0.0, 5.14, 15.0], [-1.49, 0.82, 15.0], [-1.49, 3.8, 17.07], [0.0, 5.24, 17.07], [-1.49, 0.92, 17.07], [0.0, 2.36, 17.07], [0.0, 5.35, 19.15], [-1.49, 1.02, 19.15], [0.0, 2.47, 19.15], [-1.49, 3.91, 19.15], [-1.49, 1.13, 21.22], [0.0, 2.57, 21.22], [-1.49, 4.01, 21.22], [0.0, 5.45, 21.22], [-0.0, 2.69, 23.29], [-1.49, 4.12, 23.3], [0.0, 5.57, 23.28], [-1.49, 1.24, 23.29], [-1.49, 4.24, 25.37], [0.0, 5.68, 25.38], [-1.49, 1.35, 25.35], [0.0, 2.8, 25.36], [-3.01, 0.05, 27.4], [-1.53, 1.49, 27.46], [-2.95, 2.89, 27.33], [-1.5, 4.37, 27.53], [-8.96, 1.84, 6.71], [-10.45, 3.28, 6.71], [-8.96, 4.72, 6.71], [-10.45, 0.4, 6.71], [-10.45, 3.38, 8.78], [-8.96, 4.83, 8.78], [-10.45, 0.5, 8.78], [-8.96, 1.94, 8.78], [-8.96, 4.93, 10.86], [-10.45, 0.61, 10.86], [-8.96, 2.05, 10.86], [-10.45, 3.49, 10.86], [-10.45, 0.71, 12.93], [-8.96, 2.15, 12.93], [-10.45, 3.59, 12.93], [-8.96, 5.03, 12.93], [-8.96, 2.26, 15.0], [-10.45, 3.7, 15.0], [-8.96, 5.14, 15.0], [-10.45, 0.82, 15.0], [-10.45, 3.8, 17.07], [-8.96, 5.24, 17.07], [-10.45, 0.92, 17.07], [-8.96, 2.36, 17.07], [-8.96, 5.35, 19.15], [-10.45, 1.02, 19.15], [-8.96, 2.47, 19.15], [-10.45, 3.91, 19.15], [-10.45, 1.13, 21.22], [-8.96, 2.57, 21.22], [-10.45, 4.01, 21.22], [-8.96, 5.45, 21.22], [-8.95, 2.69, 23.28], [-10.45, 4.12, 23.3], [-8.95, 5.57, 23.28], [-10.45, 1.23, 23.29], [-10.45, 4.25, 25.38], [-8.95, 5.67, 25.36], [-10.44, 1.35, 25.32], [-8.95, 2.79, 25.33], [-0.0, 0.0, 27.47], [-10.41, 1.5, 27.43], [-11.93, 2.81, 27.44], [-10.44, 4.38, 27.52], [-4.12, 1.91, 39.34], [-4.12, 4.79, 39.34], [-6.11, 0.47, 39.34], [-6.11, 3.35, 39.34], [-6.11, 4.79, 37.42], [-6.11, 1.91, 37.42], [-4.12, 3.35, 37.42], [-4.12, 0.47, 37.42], [-4.12, 1.91, 35.5], [-4.12, 4.79, 35.5], [-6.11, 0.47, 35.5], [-6.11, 3.35, 35.5], [-6.11, 4.77, 33.58], [-6.12, 1.94, 33.58], [-4.12, 3.34, 33.56], [-4.11, 0.47, 33.56], [-4.12, 1.94, 31.55], [-4.12, 4.76, 31.63], [-6.12, 0.49, 31.7], [-6.11, 3.33, 31.6], [-6.13, 4.95, 29.8], [-6.15, 1.76, 29.66], [-4.22, 3.51, 29.43], [-4.08, 0.4, 29.83], [-8.1, 1.91, 39.34], [-8.1, 4.79, 39.34], [-10.09, 0.47, 39.34], [-10.09, 3.35, 39.34], [-10.09, 4.79, 37.42], [-10.09, 1.91, 37.42], [-8.1, 3.35, 37.42], [-8.1, 0.47, 37.42], [-8.1, 1.91, 35.5], [-8.1, 4.79, 35.5], [-10.09, 0.47, 35.5], [-10.09, 3.35, 35.5], [-10.09, 4.78, 33.56], [-10.09, 1.91, 33.54], [-8.11, 3.34, 33.57], [-8.12, 0.48, 33.56], [-8.12, 1.96, 31.54], [-8.12, 4.75, 31.64], [-10.09, 0.45, 31.59], [-10.09, 3.36, 31.6], [-10.12, 4.76, 29.53], [-10.2, 1.79, 29.41], [-7.98, 3.46, 29.5], [-8.17, 0.42, 29.86], [-0.14, 1.91, 39.34], [-0.14, 4.79, 39.34], [-2.13, 0.47, 39.34], [-2.13, 3.35, 39.34], [-2.13, 4.79, 37.42], [-2.13, 1.91, 37.42], [-0.14, 3.35, 37.42], [-0.14, 0.47, 37.42], [-0.14, 1.91, 35.5], [-0.14, 4.79, 35.5], [-2.13, 0.47, 35.5], [-2.13, 3.35, 35.5], [-2.13, 4.78, 33.56], [-2.14, 1.92, 33.55], [-0.15, 3.34, 33.59], [-0.14, 0.48, 33.58], [-0.13, 1.93, 31.62], [-0.15, 4.77, 31.71], [-2.14, 0.47, 31.6], [-2.16, 3.32, 31.57], [-2.09, 4.8, 29.58], [-2.06, 1.79, 29.48], [-0.16, 3.43, 29.74], [-0.14, 0.39, 29.96]], "largest_force_eV_per_A": 0.353}, "notes_on_the_results": {"warnings": ["Relaxation hadn't settled in the joined cell (0.35 eV/Å)."]}, "run_times": ["structure search with the learned potential PET-MAD and D3 (248 atoms): 135 s on 16 vCPUs (AMD EPYC).", "r²SCAN+rVV10 potentials and edges of a bulk crystal in our DFT code (4 atoms): 5 s on 16 vCPUs (AMD EPYC).", "HSE06 band edges of a bulk crystal in our DFT code (4 atoms): 26 s on 16 vCPUs (Intel Xeon).", "r²SCAN+rVV10 relaxation of a slab in our DFT code, 3 runs (248 atoms): 3,685 to 4,080 s each on 60 vCPUs (Intel Xeon).", "r²SCAN+rVV10 single point of a slab in our DFT code, 2 runs (176 to 248 atoms): 166 to 800 s each on 60 vCPUs (Intel Xeon).", "r²SCAN+rVV10 relaxation of a slab in our DFT code, 2 runs (72 to 176 atoms): 298 to 876 s each on 16 vCPUs (AMD EPYC, Intel Xeon).", "r²SCAN+rVV10 single point of a slab in our DFT code (72 atoms): 156 s on 16 vCPUs (Intel Xeon)."]}